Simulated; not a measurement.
{"formula": "RaCuTe2O7", "space_group": "Ama2", "property": "magnetic ground state among collinear orders", "method": {"name": "r²SCAN", "program": "dft", "known_error": "On insulators without a U in our tests, it told rightly whether a magnet has a net moment or is an antiferromagnet in 124 of 135, missed measured ordered moments by 0.4 μB on average, and gave an order to 9 of 22 that really have none."}, "notes": ["The moments are spins alone, and a site's is that within a sphere whose radius is about 0.4 of its atom's shortest bond.", "A label such as O4 counts that element's sites, in the structure's order.", "The values with spin–orbit coupling rest on a further run, with no atom moved and the spins started along c. All the others leave it out.", "Nearly all the compounds of Ra from which the hull is built are copies of like elements' compounds, so a missing competing phase is likelier than usual."], "caution": "Some of these results are doubtful; see the notes after them.", "structure": {"cell": {"a": 5.512, "b": 15.976, "c": 7.259}, "sites": [["Ra", "4b", 0.25, 0.21, 0], ["Cu", "4b", 0.25, 0.1275, 0.4905], ["Te", "4b", 0.25, 0.4245, 0.7414], ["Te", "4b", 0.25, 0.4305, 0.2443], ["O", "4a", 0, 0, 0.1349], ["O", "4b", 0.25, 0.3703, 0.4997], ["O", "4b", 0.25, 0.4817, 0.9741], ["O", "8c", 0.003, 0.3475, 0.8123], ["O", "8c", 0.0068, 0.1413, 0.6871]], "relaxed_in": "r²SCAN", "starting_structure": "a guess, made by putting other elements into another crystal's structure, with its cell estimated from like compounds, by learned potentials and a fit to DFT's volumes"}, "values": {"magnetic_order": "antiferromagnetic", "kind_of_order_is_decided_in_this_method": true, "net_moment_μB_per_formula_unit": 0.0, "site_moments_μB": {"Cu": [0.67, -0.67], "O4": [0.07, -0.07], "O5": [0.06, -0.06]}, "with_spin_orbit": {"sizes_of_spin_moments_μB": {"Cu": 0.67}}, "without_it_on_the_same_k_points": {"sizes_of_spin_moments_μB": {"Cu": 0.67}}, "list_of_orders": [{"order": "the ground state's order (spins opposed in half of the Cu–Cu pairs at 4.92 Å, half at 6.01 Å and none at 7.26 Å)", "energy_meV_per_magnetic_atom": -18.9}, {"order": "spins opposed in half of the Cu–Cu pairs at 4.92 Å, half at 6.01 Å and all at 7.26 Å", "energy_meV_per_magnetic_atom": -18.0}, {"order": "spins opposed in all of the Cu–Cu pairs at 4.92 Å, half at 6.01 Å and all at 7.26 Å", "energy_meV_per_magnetic_atom": -2.2}, {"order": "spins opposed in none of the Cu–Cu pairs at 4.92 Å, half at 6.01 Å and all at 7.26 Å", "energy_meV_per_magnetic_atom": -2.1}, {"order": "parallel spins", "energy_meV_per_magnetic_atom": 0}]}, "ground_state": {"method": "r²SCAN", "program": "dft", "energy_above_hull_meV_per_atom": 0}, "notes_on_the_results": {"notes": ["By their coarse meshes of k-points, the list's energies can be several meV off.", "Spins are opposed in half of the Cu–Cu pairs at 4.92 Å and in all at 5.51 Å. The spins form (100) layers 2.8 Å apart, two up and two down.", "This is the lowest state found from nine collinear starts. The list's distances and energies, per Cu, are from rougher runs with fewer k-points, on the structure relaxed from parallel spins. With the full k-points, and relaxed only where that promised a gain, this state lies 18.9 meV per Cu below parallel spins. Relaxing this order promised next to no gain, so its structure is the one to which the parallel start relaxed. The list leaves out further states, from −0.1 up.", "Without a U, the gap in r²SCAN of a compound with moments on an open d shell can be several times too narrow."]}}